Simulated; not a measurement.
{"formula": "Ra2BiF8", "space_group": "Imm2", "property": "band gap", "method": {"name": "HSE06, without phonons or spin–orbit coupling, but for the values that name the coupling", "program": "dft", "known_error": "We have no test on such magnets, and in our tests on 44 magnetic insulators of 3d metals HSE06 missed the measured gap by 0.7 eV on average."}, "notes": ["Whether the gap is direct is judged in the zone of the magnetic cell, which is twice as large as the crystal's primitive cell and folds its bands.", "That is with the moments along c, and is only an estimate, since a magnet's band edges may be other states in the two methods.", "The remaining notes are on the crystal's structure and ground state.", "Nearly all the compounds of Ra from which the hull is built are copies of like elements' compounds, so a missing competing phase is likelier than usual.", "r²SCAN can choose the wrong magnetic order, or give one to a crystal that really has none."], "caution": "The crystal's structure or ground state is in some doubt; see the notes after the results.", "structure": {"cell": {"a": 5.725, "b": 13.393, "c": 4.696}, "sites": [["Ra", "4d", 0, 0.3192, 0], ["Bi", "2a", 0, 0, 0.1277], ["F", "4c", 0.2357, 0, 0.4795], ["F", "4d", 0, 0.2057, 0.483], ["F", "8e", 0.2586, 0.3838, 0.4986]], "relaxed_in": "r²SCAN", "starting_structure": "a guess, made by putting other elements into another crystal's structure, with its cell estimated from like compounds, by learned potentials and a fit to DFT's volumes"}, "values": {"band_gap_eV": 1.47, "gap_type": "indirect", "least_direct_gap_eV": 1.58, "band_gap_with_spin_orbit_eV": 1.47, "sizes_of_the_largest_moments_within_atomic_spheres_μB": {"Bi": 0.14, "F": 0.13}}, "ground_state": {"method": "r²SCAN", "program": "dft", "energy_above_hull_meV_per_atom": 12, "band_gap_eV": 0.58, "band_gap_with_spin_orbit_eV": 0.58, "magnetic_order": "antiferromagnetic"}, "notes_on_the_results": {"notes": ["Spin–orbit coupling doesn't change the gap in r²SCAN on this structure, and so is taken not to change HSE06's.", "The coupling changes the ground state's gap by at most a third, and on average narrows its direct gaps by under a third of the least one, so the bands are taken not to be inverted by it.", "The remaining notes are on the crystal's structure and ground state.", "Each spin is spread over several atoms or lies between them. The spin density's absolute value adds up to 1.07 μB per formula unit, and the moments within atomic spheres, without their signs, to 0.82. The state that counts as parallel spins has a net moment of 1.00 μB per formula unit.", "By the formula's charges, its Bi has a partly filled s shell, so in the real crystal those ions may split into two valences, and have no moments. In our tests the lowest forms of BaBiO₃, SrBiO₃ and BiO₂ had two Bi sites and no moments."]}, "run_times": {"this_property": ["HSE06 single point with band energies (22 atoms, 12 k-points, bands at 4 k-points, spin-polarised): 4.0 min on 32 vCPUs (Intel Xeon)."]}}